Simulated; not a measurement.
{"formula": "FrKAt2", "space_group": "R-3m", "property": "relaxed structure and formation energy", "method": {"name": "r²SCAN+rVV10", "program": "our DFT code", "known_error": "On compounds with a large volume per atom in our tests, it missed measured formation enthalpies by 0.06 eV per atom and volumes by 1.7% on average."}, "notes": ["A learned potential took the relaxation's first steps, and DFT finished it. No distortion of lower symmetry was looked for, except any that an order of spins or orbitals brings, so the crystal may be unstable against one.", "The values with spin–orbit coupling rest on a further run, with no atom moved. All the others leave it out. In our tests on six compounds, our DFT code and VASP differed by 0.01 eV per atom on average in the coupling's effect on the formation energy.", "The hull is built from a list of measured and predicted phases of these elements, in the same method. Most of those were relaxed by a learned potential and then loosely by DFT, which in a few left the potential's cell as it was.", "Our list of phases has no other structure of this formula, so none was compared.", "Nearly all the compounds of At and Fr from which the hull is built are copies of like elements' compounds, so a missing competing phase is likelier than usual.", "Spin–orbit coupling, left out unless a result names it, is strong in At. In our r²SCAN tests it raised four astatides' formation energies by 0.2 eV per At atom, lowered KAtF₄'s by as much, and narrowed the astatides' gaps by up to 0.9 eV.", "Astatine and francium have no stable isotopes, so this crystal is radioactive.", "The gap in r²SCAN+rVV10 is typically 20 to 30% too narrow, by our tests.", "With spin–orbit coupling a gap in r²SCAN+rVV10 is usually too narrow, so it needn't be nearer the real one than the gap without."], "structure": {"cell": {"a": 5.302, "c": 26.71}, "sites": [["Fr", "3a", 0, 0, 0], ["K", "3b", 0, 0, 0.5], ["At", "6c", 0, 0, 0.2396]], "relaxed_in": "r²SCAN+rVV10", "before_relaxation": {"source": "a guess, made by putting other elements into another crystal's structure, with its cell estimated from like compounds, by learned potentials and a fit to DFT's volumes", "space_group": "R-3m", "cell": {"a": 5.422, "c": 26.802}, "sites": [["Fr", "3a", 0, 0, 0], ["K", "3b", 0, 0, 0.5], ["At", "6c", 0, 0, 0.2373]]}}, "values": {"formation_energy_eV_per_atom": -1.487, "energy_above_hull_meV_per_atom": 37, "band_gap_eV": 3.34, "gap_is_direct": true, "least_direct_gap_eV": 3.34, "density_g_per_cm3": 5.23, "volume_Å3_per_atom": 54.18, "magnetic_order": "none", "formation_energy_with_spin_orbit_eV_per_atom": -1.382, "band_gap_with_spin_orbit_eV": 2.5, "least_direct_gap_with_spin_orbit_eV": 2.5, "dimensions_of_bonding": 3, "is_polar": false, "nearest_neighbours_Å": {"K–At": 3.63, "Fr–At": 3.96}, "neighbours": {"Fr": "6 At at 3.96 Å [FrAt₆ octahedron, angles 84 to 96°]", "K": "6 At at 3.63 Å [KAt₆ octahedron, angles 86 to 94°]", "At": "3 K at 3.63 Å and 3 Fr at 3.96 Å"}, "lowest_mixture_of_other_formulas": [{"formula": "FrAt", "space_group": "Pm-3m", "share_of_atoms": 0.5, "formation_energy_eV_per_atom": -1.557, "structure_is_by_analogy": true}, {"formula": "KAt", "space_group": "Fm-3m", "share_of_atoms": 0.5, "formation_energy_eV_per_atom": -1.491, "structure_is_by_analogy": true}], "energy_above_that_mixture_meV_per_atom": 37}, "notes_on_the_results": {"notes": ["The formation energy is relative to bcc Fr (a calculated form, as the solid has never been made), bcc K and solid At₂ (a calculated form, as the solid has never been made).", "The relaxed crystal is itself among the listed phases, one built by analogy with a form of CsKI₂.", "No moments survive from a start with parallel spins.", "The band gap is direct, at Γ."]}, "run_times": {"relaxation_and_ground_state": ["The learned potential PET-MAD, first guess at the structure, which DFT may not use (4 atoms): 11 s on 4 vCPUs (AMD EPYC).", "Our DFT code, r²SCAN+rVV10 single point, 2 runs (4 atoms, 32 k-points): 12 s and 31 s (spin-polarised) on 4 vCPUs (Intel Xeon).", "Our DFT code, r²SCAN+rVV10 relaxation, 2 runs (4 atoms): 95 s (196 k-points, 5 steps) and 4.4 min (32 k-points, 26 steps) on 4 vCPUs (Intel Xeon).", "Our DFT code, r²SCAN+rVV10 single point with band energies, 2 runs (4 atoms, 49 k-points): 14 s (bands at 3 k-points) and 20 s (bands at 35 k-points) on 4 vCPUs (Intel Xeon).", "Our DFT code, r²SCAN+rVV10+SOC single point with band energies (4 atoms, 32 k-points, bands at 7 k-points): 56 s on 4 vCPUs (Intel Xeon).", "Our DFT code, r²SCAN+rVV10+SOC single point with band energies (4 atoms, 32 k-points, with a search for the band edges over many further k-points): 45 s on 16 vCPUs (Intel Xeon).", "Together these used 46 vCPU-minutes."]}}